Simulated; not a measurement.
{"formula": "Ca5In2As", "space_group": "I4/mcm", "property": "plasma frequency and Fermi velocity", "method": {"name": "r²SCAN", "program": "The DFT code and BoltzTraP2 26.3.1", "known_error": "In our tests on 28 metals, its plasma frequencies missed the measured ones by 13% in the median and were mostly too high, most of all in the magnets Fe and FeSn, at 1.7 and 2.6 times the measured."}, "notes": ["BoltzTraP2 interpolated the bands from 5517 irreducible k-points. The sums over the Fermi surface are at 300 K, without spin–orbit coupling. The plasma frequency is Drude's, unscreened. All electrons are taken to have one mean free path λ, which isn't calculated. Correlations that make electrons heavier are left out.", "These are the figures of the magnetic order that is given, and can change much with that order."], "caution": "The crystal's structure or ground state is in some doubt; see the notes after the results.", "structure": {"cell": {"a": 7.864, "c": 15.659}, "sites": [["Ca", "4c", 0, 0, 0], ["Ca", "16l", 0.1703, 0.6703, 0.1526], ["In", "8h", 0.3719, 0.8719, 0], ["As", "4a", 0, 0, 0.25]], "relaxed_in": "r²SCAN", "starting_structure": "a guess, made by putting other elements into a known structure and scaling its cell"}, "values": {"plasma_frequency_eV": 2.17, "rms_fermi_velocity_1e5_m_per_s": 3.49, "resistivity_times_mean_free_path_1e-16_ohm_m2": 43.2, "lowest_plasma_frequency_eV": 0.55, "highest_plasma_frequency_eV": 2.63, "resistivity_times_mean_free_path_along_best_axis_1e-16_ohm_m2": 30.5, "resistivity_times_mean_free_path_along_worst_axis_1e-16_ohm_m2": 250}, "ground_state": {"method": "r²SCAN", "program": "dft", "energy_above_hull_meV_per_atom": 127, "magnetic_order": "antiferromagnetic"}, "notes_on_the_results": {"notes": ["The plasma frequency is 2.63 eV in the ab plane and 0.55 along c, with a root mean square of 2.17. On their own k-mesh, these sums have 0.45 states per eV and atom at the Fermi level.", "The resistivity times λ is 30.5 × 10⁻¹⁶ Ω m² in the ab plane and 250 along c, with a harmonic mean of 43.2.", "The remaining notes are on the crystal's structure and ground state.", "Only some starts reach its moments, and DFT often gives such a metal moments that the real one lacks, so this one's may not be real."]}, "run_times": {"this_property": ["r²SCAN single point with band energies, 20 runs (16 atoms, 200 k-points, spin-polarised): from 43 s (bands at 20 k-points) to 9.1 min (bands at 681 k-points) on 16 vCPUs, summing to 95 min.", "BoltzTraP2, band interpolation and Boltzmann transport, 6 runs (16 atoms, 14 bands): from 3 s (20 irreducible k-points) to 38 s (2,041 irreducible k-points) on 4 vCPUs (AMD EPYC), summing to 64 s.", "BoltzTraP2, band interpolation and Boltzmann transport (16 atoms, 14 bands, 5,517 irreducible k-points): 2.9 min on 32 vCPUs (AMD EPYC).", "Together these used 27 vCPU-hours."]}}